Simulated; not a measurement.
{"material": "Fm-3m Pt(111) on Pnma YCuS₂(100)", "family": "metals on semiconductors and insulators", "design": {"substrate": "YCuS2", "film": "Pt", "fit": 1}, "method": "One abrupt interface between two stoichiometric slabs in vacuum, at 0 K, with the film strained to the substrate. Indices are on the axes of each space group's standard setting. Each crystal was relaxed beforehand in r²SCAN+rVV10 in VASP. The learned potential PET-MAD ranked its faces and endings, and with D3 chose the arrangement, and but for magnetic metals and some other magnets set the film's thinning and inner displacements and each slab's far face, which DFT holds as they are. r²SCAN+rVV10 in our DFT code (PAW, 480 eV, dipole correction) relaxed up to 6 Å on each side of the interface, and the same atoms of each slab alone, for up to three pairs of endings. The values are those of the pair with the highest work of separation less the cost of its two cuts, which is the potential's less what the bare slabs gain in DFT. Band edges are those of the unstrained bulk crystals in HSE06, plus any spin–orbit shift from r²SCAN in VASP, lined up by the atoms' potentials in each slab's middle, and followed to the interface along any field there.", "check_against_measurements": {"summary": "The barriers were compared with published measurements on 249 pairs, whatever face was measured and with a pair's two barriers related by its measured gap, and were 0.45 eV off for electrons and 0.53 for holes (root mean square), with the largest misses on wide gaps. Their differences between two substrates under one metal beat predicting none, though for electrons only narrowly without the gaps of over 5 eV, but those between two metals on one substrate didn't: they were 0.44 eV off against 0.38, though 70% of those measured at 0.2 eV or more had the right sign. The works were compared with those of 62 pairs, mostly from liquid drops on ceramics or glass and then raised by 28% (the median by which the solid metals' calculated surface energies exceed their liquids' measured surface tensions), and were 0.76 J/m² too high on average, most of all on nitrides, SiC and diamond, and their differences were worse than predicting none (1.04 against 0.54 J/m²). The dipole is unchecked. Where two metals' barriers were calculated to differ by 0.65 eV or more, the measured difference was typically a third of that, so a ranking of metals is the calculation's, and may not hold in real contacts. The 25 electron barriers that were calculated at 0.6 eV or less, with 1.5 eV or more for holes, were 0.5 eV too low on average. About a fifth of the library was added after this comparison: most of its magnets, ordered alloys and semimetals, every crystal of over 24 atoms, and those with Pr, Nd or a noble gas. Eleven electron barriers with those metals, seven of them Cr's, were then 0.77 eV off, or 0.43 without Cr on BN, which was 2.2 eV too low. Three more were stopped unfinished.", "properties": {"electron barrier": {"bar": "missed, with an error in a change of substrate of 0.63 eV, against a bar of 0.40 and 1.31 for predicting no change", "least_change_taken_as_resolved": "0.65 eV"}, "hole barrier": {"bar": "missed, with an error in a change of substrate of 0.80 eV, against a bar of 0.40 and 1.71 for predicting no change", "least_change_taken_as_resolved": "0.8 eV"}}, "failed": {"a barrier's change between two metals on one substrate": "an error of 0.44 eV, against a bar of 0.40 and 0.38 for predicting no change", "work of separation": "an error in a change of 1.04 J/m², against a bar of 0.45 and 0.54 for predicting no change"}}, "known_limit": "Against measurements of liquid metals on crystals with a gap, this method's works of separation did worse than predicting no change. They are those of ideal, clean faces, and can be many times the measured ones, above all on diamond, SiC and nitrides.", "warnings": ["Nothing tests how far the two crystals would react in time, or whether this interface could be grown. Other faces, endings or oxygen contents can give very different values."], "substrate": {"formula": "YCuS2", "space_group": "Pnma", "lattice_lengths_A": [13.398, 3.93, 6.229], "face": "(100)", "cells_in_the_ending": 1, "outer_planes_before_relaxing": "S, Y at 0.9 Å, CuS at 2.2 Å", "on_the_relaxed_bare_face": "each element's outermost atom lies at a depth of 0.0 Å for S, 1.1 Å for Y and 2.1 Å for Cu", "hse06_gap_eV": 2.65, "r2scan_rvv10_gap_without_spin_orbit_coupling_eV": 1.89, "spin_orbit_coupling_included": true, "bare_ionisation_energy_eV": 6.23, "bare_electron_affinity_eV": 3.58}, "film": {"formula": "Pt", "space_group": "Fm-3m", "lattice_lengths_A": [3.935, 3.935, 3.935], "face": "(111)", "cells_in_the_ending": 1, "outer_planes_before_relaxing": "Pt, Pt at 2.3 Å", "note": "The lattice lengths are the unstrained crystal's, and the bare levels the strained film's.", "bare_work_function_eV": 5.85}, "fit": "11 cells of Pt(111) on 3 of YCuS₂(100), with [2-31] along [011], in 73.4 Å² and 138 atoms; the film is strained by +2.6% and −2.9% in the plane and +0.4% along its normal", "values": {"electron_barrier_eV": 1.05, "hole_barrier_eV": 1.61, "work_of_separation_J_per_m2": 1.8, "shortest_distance_across_A": 2.26, "interface_dipole_eV": 1.22}, "standard_errors": {}, "definitions": {"electron_barrier_eV": "The substrate's conduction edge less the Fermi level.", "hole_barrier_eV": "The Fermi level less the substrate's valence edge.", "work_of_separation_J_per_m2": "The energy to part the interface into two relaxed slabs, with the film still strained.", "shortest_distance_across_A": "The shortest distance between an atom of the substrate and one of the film.", "interface_dipole_eV": "How far joining raises the film's levels against the substrate's, from where a common vacuum level puts them."}, "search": ["the learned potential PET-MAD, with D3's dispersion, relaxed 32 placings, and has a work of separation of 1.91 J/m² for this one", "YCuS₂ ends, before relaxing and in one cell of its face, in S, Y at 0.9 Å, CuS at 2.2 Å"], "other_endings": [], "bonding": "shortest distance across 2.26 Å (Pt–S, the film's atom first); contacts within 1.17 times their covalent radii and 0.7 Å of both atoms' shortest: Pt–S 10.9 per nm² at 2.26–2.48 Å, Pt–Y 10.9 per nm² at 2.76–3.36 Å", "structure": {"cell_A": [[3.93, 6.229, 0.0], [-7.86, 6.229, 0.0], [0.0, 0.0, 46.08]], "symbols": "S Y Cu S S Cu Y S S Y Cu S S Cu Y S S Y Cu S S Cu Y S S Y Cu S S Cu Y S S Y Cu S S Cu Y S S Y Cu S S Cu Y S S Y Cu S S Cu Y S S Y Cu S S Cu Y S S Y Cu S S Cu Y S Pt Pt Pt Pt Pt Pt Pt Pt Pt Pt Pt Pt Pt Pt Pt Pt Pt Pt Pt Pt Pt Pt Pt Pt Pt Pt Pt Pt Pt Pt Pt Pt Pt Pt Pt Pt Pt Pt Pt Pt Pt Pt Pt Pt Pt Pt Pt Pt Pt Pt Pt Pt Pt Pt Pt Pt Pt Pt Pt Pt Pt Pt Pt Pt Pt Pt", "substrate_atoms": 72, "positions_from_the_learned_potential_A": [[-4.91, 4.71, 7.08], [-2.94, 6.04, 8.14], [-0.97, 10.09, 9.19], [-0.98, 7.74, 9.29], [-2.95, 10.87, 10.4], [-2.95, 8.54, 10.41], [-4.91, 6.21, 11.62], [-2.95, 7.72, 12.56], [-4.91, 4.61, 13.79], [-2.95, 9.32, 14.73], [-4.91, 5.46, 15.9], [-0.98, 7.8, 16.01], [-2.95, 10.89, 17.03], [-2.95, 7.0, 17.14], [-0.98, 9.37, 18.31], [-2.95, 7.85, 19.25], [-4.91, 4.74, 20.49], [-2.96, 6.26, 21.41], [-0.96, 10.1, 22.58], [-0.96, 7.74, 22.7], [-2.98, 10.91, 23.7], [-2.94, 8.62, 23.52], [-4.96, 5.96, 25.17], [-3.04, 7.82, 25.67], [2.95, 4.71, 7.08], [-6.87, 6.04, 8.14], [-4.9, 10.09, 9.19], [-4.91, 7.74, 9.29], [0.98, 4.64, 10.4], [0.98, 2.31, 10.41], [2.95, 6.21, 11.62], [-6.88, 7.72, 12.56], [-4.91, 10.84, 13.79], [0.98, 3.09, 14.73], [2.95, 5.46, 15.9], [-4.91, 7.8, 16.01], [0.98, 4.66, 17.03], [-6.88, 7.0, 17.14], [-4.91, 9.37, 18.31], [0.98, 1.62, 19.25], [2.95, 4.74, 20.49], [-6.87, 6.26, 21.41], [-4.97, 10.07, 22.57], [-4.94, 7.72, 22.72], [0.97, 4.72, 23.7], [1.01, 2.33, 23.8], [2.92, 6.03, 25.09], [-6.36, 8.51, 26.02], [-0.98, 4.71, 7.08], [0.99, 6.04, 8.14], [-0.97, 3.86, 9.19], [-0.98, 1.51, 9.29], [-2.95, 4.64, 10.4], [0.98, 8.54, 10.41], [-0.98, 6.21, 11.62], [0.98, 7.72, 12.56], [-0.98, 4.61, 13.79], [-2.95, 3.09, 14.73], [-0.98, 5.46, 15.9], [-0.98, 1.57, 16.01], [-2.95, 4.66, 17.03], [0.98, 7.0, 17.14], [-0.98, 3.14, 18.31], [0.98, 7.85, 19.25], [-0.98, 4.74, 20.49], [0.99, 6.26, 21.4], [-0.97, 3.87, 22.59], [-0.94, 1.51, 22.85], [-2.96, 4.7, 23.72], [-2.95, 2.36, 23.68], [-1.02, 6.11, 25.1], [0.89, 8.05, 25.91], [-4.34, 10.31, 39.0], [-2.78, 10.5, 36.7], [2.0, 3.89, 34.45], [-4.28, 10.33, 32.17], [-2.68, 10.49, 29.88], [-3.18, 9.09, 27.61], [-0.77, 0.68, 39.0], [-7.07, 7.1, 36.7], [1.64, 6.72, 34.45], [-0.71, 0.67, 32.18], [-6.98, 7.09, 29.97], [-3.5, 11.83, 27.44], [1.37, 2.38, 39.0], [-4.93, 8.8, 36.7], [-0.14, 2.19, 34.45], [1.45, 2.38, 32.21], [-4.81, 8.82, 29.94], [-5.35, 7.24, 27.74], [0.66, 8.04, 39.0], [-1.71, 2.0, 36.7], [-0.86, 7.85, 34.45], [0.74, 8.04, 32.21], [-1.58, 2.02, 29.9], [1.82, 6.66, 27.63], [-1.13, 3.51, 39.0], [0.43, 3.7, 36.7], [-2.65, 3.32, 34.45], [-1.07, 3.52, 32.18], [0.55, 3.71, 29.94], [-0.08, 2.23, 27.66], [1.01, 5.21, 39.0], [2.58, 5.4, 36.7], [-0.5, 5.02, 34.45], [1.09, 5.21, 32.19], [2.68, 5.38, 29.81], [2.19, 3.99, 27.44], [-1.84, 9.18, 39.0], [-0.28, 9.36, 36.7], [-3.36, 8.99, 34.45], [-1.77, 9.18, 32.21], [-0.16, 9.39, 29.97], [-0.71, 7.91, 27.71], [-3.63, 4.65, 39.0], [-2.07, 4.83, 36.7], [-5.15, 4.46, 34.45], [-3.55, 4.66, 32.18], [-1.99, 4.85, 29.82], [-2.48, 3.46, 27.54], [-1.49, 6.35, 39.0], [0.08, 6.53, 36.7], [-3.0, 6.15, 34.45], [-1.42, 6.33, 32.18], [0.2, 6.52, 29.97], [-0.33, 5.04, 27.59], [-6.13, 5.78, 39.0], [-4.57, 5.97, 36.7], [-3.72, 11.82, 34.45], [-6.06, 5.77, 32.2], [-4.47, 6.0, 29.93], [-4.98, 4.48, 27.58], [-3.99, 7.48, 39.0], [-2.42, 7.67, 36.7], [-5.5, 7.29, 34.45], [-3.9, 7.48, 32.2], [-2.29, 7.68, 29.91], [-2.83, 6.16, 27.48]], "relaxed_positions_A": [[-4.91, 4.71, 7.08], [-2.94, 6.04, 8.14], [-0.97, 10.09, 9.19], [-0.98, 7.74, 9.29], [-2.95, 10.87, 10.4], [-2.95, 8.54, 10.41], [-4.91, 6.21, 11.62], [-2.95, 7.72, 12.56], [-4.91, 4.61, 13.79], [-2.95, 9.32, 14.73], [-4.91, 5.46, 15.9], [-0.98, 7.8, 16.01], [-2.95, 10.89, 17.03], [-2.95, 7.0, 17.14], [-0.98, 9.37, 18.31], [-2.95, 7.85, 19.25], [-4.91, 4.74, 20.49], [-2.95, 6.25, 21.43], [-0.95, 10.08, 22.57], [-0.95, 7.74, 22.73], [-2.97, 10.93, 23.69], [-2.93, 8.64, 23.5], [-4.96, 5.94, 25.23], [-3.06, 7.83, 25.66], [2.95, 4.71, 7.08], [-6.87, 6.04, 8.14], [-4.9, 10.09, 9.19], [-4.91, 7.74, 9.29], [0.98, 4.64, 10.4], [0.98, 2.31, 10.41], [2.95, 6.21, 11.62], [-6.88, 7.72, 12.56], [-4.91, 10.84, 13.79], [0.98, 3.09, 14.73], [2.95, 5.46, 15.9], [-4.91, 7.8, 16.01], [0.98, 4.66, 17.03], [-6.88, 7.0, 17.14], [-4.91, 9.37, 18.31], [0.98, 1.62, 19.25], [2.95, 4.74, 20.49], [-6.87, 6.26, 21.42], [-4.96, 10.07, 22.58], [-4.94, 7.72, 22.73], [0.97, 4.73, 23.71], [1.03, 2.36, 23.8], [2.94, 6.04, 25.14], [-6.37, 8.54, 26.04], [-0.98, 4.71, 7.08], [0.99, 6.04, 8.14], [-0.97, 3.86, 9.19], [-0.98, 1.51, 9.29], [-2.95, 4.64, 10.4], [0.98, 8.54, 10.41], [-0.98, 6.21, 11.62], [0.98, 7.72, 12.56], [-0.98, 4.61, 13.79], [-2.95, 3.09, 14.73], [-0.98, 5.46, 15.9], [-0.98, 1.57, 16.01], [-2.95, 4.66, 17.03], [0.98, 7.0, 17.14], [-0.98, 3.14, 18.31], [0.98, 7.85, 19.25], [-0.98, 4.74, 20.49], [0.99, 6.26, 21.42], [-0.97, 3.86, 22.59], [-0.93, 1.52, 22.86], [-2.95, 4.7, 23.73], [-2.93, 2.37, 23.7], [-1.02, 6.12, 25.17], [0.88, 8.11, 25.95], [-4.31, 10.29, 38.96], [-2.74, 10.48, 36.67], [2.04, 3.87, 34.42], [-4.27, 10.33, 32.16], [-2.71, 10.5, 29.9], [-3.22, 9.11, 27.61], [-0.73, 0.67, 38.96], [-7.03, 7.08, 36.67], [1.68, 6.71, 34.42], [-0.71, 0.67, 32.16], [-7.0, 7.09, 29.95], [-3.51, 11.84, 27.47], [1.41, 2.37, 38.96], [-4.89, 8.78, 36.67], [-0.11, 2.18, 34.42], [1.45, 2.37, 32.2], [-4.84, 8.83, 29.94], [-5.36, 7.26, 27.74], [0.7, 8.03, 38.96], [-1.67, 1.99, 36.67], [-0.82, 7.84, 34.42], [0.74, 8.04, 32.19], [-1.6, 2.03, 29.89], [1.79, 6.69, 27.62], [-1.09, 3.5, 38.96], [0.47, 3.69, 36.67], [-2.61, 3.31, 34.42], [-1.07, 3.52, 32.16], [0.52, 3.7, 29.93], [-0.11, 2.22, 27.64], [1.05, 5.2, 38.96], [2.62, 5.39, 36.67], [-0.46, 5.01, 34.42], [1.1, 5.2, 32.17], [2.64, 5.38, 29.8], [2.17, 4.02, 27.44], [-1.81, 9.16, 38.96], [-0.24, 9.35, 36.67], [-3.32, 8.97, 34.42], [-1.77, 9.18, 32.2], [-0.18, 9.41, 29.97], [-0.76, 7.92, 27.72], [-3.59, 4.63, 38.96], [-2.03, 4.82, 36.67], [-5.11, 4.44, 34.42], [-3.55, 4.66, 32.17], [-2.0, 4.87, 29.85], [-2.51, 3.49, 27.57], [-1.45, 6.33, 38.96], [0.11, 6.52, 36.67], [-2.96, 6.14, 34.42], [-1.41, 6.34, 32.18], [0.18, 6.54, 29.97], [-0.34, 5.06, 27.62], [-6.09, 5.76, 38.96], [-4.53, 5.95, 36.67], [-3.68, 11.8, 34.42], [-6.05, 5.77, 32.18], [-4.49, 6.02, 29.93], [-5.0, 4.48, 27.62], [-3.95, 7.46, 38.96], [-2.39, 7.65, 36.67], [-5.47, 7.27, 34.42], [-3.9, 7.48, 32.18], [-2.3, 7.7, 29.92], [-2.84, 6.19, 27.51]], "largest_force_eV_per_A": 0.041}, "run_times": ["structure search with the learned potential PET-MAD and D3 (138 atoms): 173 s on 16 vCPUs (AMD EPYC).", "r²SCAN+rVV10 potentials and edges of a bulk crystal in our DFT code (16 atoms): 5 s on 16 vCPUs (AMD EPYC).", "HSE06 band edges of a bulk crystal in our DFT code (16 atoms): 10 s on 16 vCPUs (AMD EPYC).", "r²SCAN+rVV10 relaxation of a slab in our DFT code, 3 runs (66 to 138 atoms): 36 to 282 s each on 16 vCPUs (AMD EPYC).", "r²SCAN+rVV10 single point of a slab in our DFT code, 3 runs (66 to 138 atoms): 44 to 342 s each on 16 vCPUs (AMD EPYC)."]}